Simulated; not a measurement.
{"material": "Pmc2₁ AlGaN₂(100) [wurtzite (11-20)] on I4₁/amd HfSiO₄(110)", "family": "junctions of semiconductors and insulators", "design": {"substrate": "HfSiO4", "film": "AlGaN2", "fit": 1}, "method": "One abrupt interface between two stoichiometric slabs in vacuum, at 0 K, with the film strained to the substrate. Indices are on the axes of each space group's standard setting. Each crystal was relaxed beforehand in r²SCAN+rVV10 in VASP. The learned potential PET-MAD ranked its faces and endings, and with D3 chose the arrangement, and but for magnetic metals and some other magnets set the film's thinning and inner displacements and each slab's far face, which DFT holds as they are. r²SCAN+rVV10 in our DFT code (PAW, 480 eV, dipole correction) relaxed up to 6 Å on each side of the interface, and the same atoms of each slab alone, for up to three pairs of endings. The values are those of the pair with the highest work of separation less the cost of its two cuts, which is the potential's less what the bare slabs gain in DFT. Band edges are those of the unstrained bulk crystals in HSE06, plus any spin–orbit shift from r²SCAN in VASP, lined up by the atoms' potentials in each slab's middle, and followed to the interface along any field there.", "check_against_measurements": {"summary": "The valence offsets were compared with published measurements on 103 pairs, whatever face was measured, and the conduction offsets on 40, many of them derived from measured gaps. They were 0.91 and 0.93 eV off (root mean square). Half of the valence offsets were within 0.38 eV, but 19 missed by over 1 eV, and the worst by 3.9 eV. Sorted afterwards, those with a face that is said to be made neutral by a partly filled plane, or with a warning of a field, did no better than predicting no change, and those with a gap of over 6 eV were about 1.2 eV off. The work and the dipole are unchecked. About a fifth of the library was added after this comparison: most of its magnets, ordered alloys and semimetals, every crystal of over 24 atoms, and those with Pr, Nd or a noble gas.", "properties": {"valence offset": {"bar": "missed, with a mean error in a change of 0.92 eV, against a bar of 0.35 and 1.76 for predicting no change", "least_change_taken_as_resolved": "0.95 eV"}, "conduction offset": {"bar": "missed, with a mean error in a change of 0.70 eV, against a bar of 0.35 and 1.42 for predicting no change", "least_change_taken_as_resolved": "0.95 eV"}}}, "warnings": ["Under this face, AlGaN₂'s ordered cell has planes with unlike shares of Ga and Al, where a random alloy's are alike. So its bare levels and the values belong to this ordering and ending, and needn't be the alloy's.", "AlGaN₂ is a small ordered cell, which stands for a crystal whose mixed atoms are usually disordered. Its gap and band edges may differ from a random one's by a few tenths of an eV.", "Nothing tests how far the two crystals would react in time, or whether this interface could be grown. Other faces, endings or oxygen contents can give very different values."], "substrate": {"formula": "HfSiO4", "space_group": "I4_1/amd", "lattice_lengths_A": [6.557, 6.557, 5.963], "face": "(110)", "cells_in_the_ending": 1, "outer_planes_before_relaxing": "O₂, HfSi at 0.9 Å, O₂ at 1.7 Å, O₂ at 2.3 Å", "on_the_relaxed_bare_face": "each element's outermost atom lies at a depth of 0.0 Å for O, 0.8 Å for Si and 1.0 Å for Hf", "hse06_gap_eV": 7.29, "r2scan_rvv10_gap_without_spin_orbit_coupling_eV": 6.06, "spin_orbit_coupling_included": true, "bare_ionisation_energy_eV": 9.47, "bare_electron_affinity_eV": 2.18}, "film": {"formula": "AlGaN2", "space_group": "Pmc2_1", "lattice_lengths_A": [3.141, 5.435, 5.088], "face": "(100)", "cells_in_the_ending": 1, "outer_planes_before_relaxing": "Al₂N₂, Ga₂N₂ at 1.6 Å", "on_the_relaxed_bare_face": "each element's outermost atom lies at a depth of 0.0 Å for N, 0.2 Å for Al and 1.5 Å for Ga", "note": "The lattice lengths are the unstrained crystal's, and the bare levels the strained film's.", "hse06_gap_eV": 4.39, "r2scan_rvv10_gap_without_spin_orbit_coupling_eV": 3.55, "spin_orbit_coupling_included": true, "bare_ionisation_energy_eV": 6.71, "bare_electron_affinity_eV": 2.32}, "fit": "2 cells of AlGaN₂(100) on 2 of HfSiO₄(110), with [010] along [1-1-1], in 55.3 Å² and 192 atoms; the film is strained by +4.9% and −4.7% in the plane and +0.1% along its normal", "values": {"valence_offset_eV": 2.24, "conduction_offset_eV": -0.66, "work_of_separation_J_per_m2": 1.28, "shortest_distance_across_A": 1.79, "interface_dipole_eV": -0.52, "alignment": "straddling (type I), with the lower conduction edge in AlGaN₂ and the higher valence edge in AlGaN₂"}, "standard_errors": {}, "definitions": {"valence_offset_eV": "The film's valence edge less the substrate's.", "conduction_offset_eV": "The film's conduction edge less the substrate's.", "work_of_separation_J_per_m2": "The energy to part the interface into two relaxed slabs, with the film still strained.", "shortest_distance_across_A": "The shortest distance between an atom of the substrate and one of the film.", "interface_dipole_eV": "How far joining raises the film's levels against the substrate's, from where a common vacuum level puts them."}, "search": ["the learned potential PET-MAD, with D3's dispersion, relaxed 32 placings of 2 pairs of endings, and has a work of separation of 1.34 J/m² for this one", "HfSiO₄ ends, before relaxing and in one cell of its face, in O₂, HfSi at 0.9 Å, O₂ at 1.7 Å, O₂ at 2.3 Å", "AlGaN₂ ends, before relaxing and in one cell of its face, in Al₂N₂, Ga₂N₂ at 1.6 Å", "AlGaN₂'s indices are on its ordered cell's axes, and its (100) is the (11-20) face of its parent wurtzite"], "other_endings": ["in the same DFT with AlGaN₂ ending in Ga₂N₂, Al₂N₂ at 1.6 Å, which ranks 0.50 J/m² behind: valence offset +2.01 eV, conduction offset −0.89 eV, dipole −0.47 eV and work of separation 0.77 J/m², with a bare ionisation energy of 6.99 eV for AlGaN₂ and N–Si nearest across (its joined cell's furthest atom, of O, moved 0.69 Å)"], "bonding": "shortest distance across 1.79 Å (Al–O, the film's atom first); contacts within 1.17 times their covalent radii and 0.7 Å of both atoms' shortest: Al–O 5.4 per nm² at 1.79–1.82 Å, N–Hf 1.8 per nm² at 2.06 Å", "structure": {"cell_A": [[5.512, 0.0, 0.0], [0.937, 10.03, 0.0], [0.0, 0.0, 50.4]], "symbols": "O O Hf Si O O O O Hf Si O O O O Hf Si O O O O Hf Si O O O O Hf Si O O O O Hf Si O O O O Hf Si O O O O Hf Si O O O O Hf Si O O O O Hf Si O O O O Hf Si O O O O Hf Si O O O O Hf Si O O O O Hf Si O O O O Hf Si O O O O Hf Si O O Ga Ga N N Al Al N N Ga Ga N N Al Al N N Ga Ga N N Al Al N N Ga Ga N N Al Al N N Ga Ga N N Al Al N N Ga Ga N N Al Al N N Ga Ga N N Al Al N N Ga Ga N N Al Al N N Ga Ga N N Al Al N N Ga Ga N N Al Al N N Ga Ga N N Al Al N N Ga Ga N N Al Al N N", "substrate_atoms": 96, "positions_from_the_learned_potential_A": [[4.17, 1.08, 6.72], [4.59, 3.93, 6.71], [3.69, 10.03, 7.76], [4.37, 2.51, 7.5], [3.02, 2.21, 8.46], [5.7, 2.81, 8.47], [1.32, 0.43, 9.15], [1.9, 4.59, 9.16], [1.61, 2.51, 9.97], [5.51, 0.0, 10.0], [5.38, 1.36, 10.86], [3.36, 3.65, 10.86], [0.61, 3.65, 11.45], [2.62, 1.36, 11.45], [4.37, 2.51, 12.31], [2.76, -0.0, 12.31], [4.68, 4.57, 13.17], [4.06, 0.44, 13.17], [2.92, 2.95, 13.77], [0.31, 2.07, 13.77], [5.51, -0.0, 14.63], [1.61, 2.51, 14.63], [1.47, 3.88, 15.49], [1.75, 1.14, 15.49], [4.51, 1.14, 16.09], [4.23, 3.88, 16.09], [2.76, -0.0, 16.95], [4.37, 2.51, 16.95], [3.06, 2.07, 17.81], [5.67, 2.95, 17.81], [1.3, 0.44, 18.41], [1.92, 4.57, 18.41], [1.61, 2.51, 19.27], [5.51, -0.0, 19.27], [5.35, 1.35, 20.16], [3.37, 3.63, 20.11], [0.67, 3.62, 20.74], [2.61, 1.37, 20.77], [4.32, 2.48, 21.58], [2.73, 0.01, 21.64], [4.66, 4.46, 22.32], [3.95, 0.5, 22.59], [2.66, 3.11, 23.29], [0.22, 2.03, 23.03], [0.01, 0.05, 23.86], [1.31, 2.65, 24.12], [0.44, 3.55, 25.1], [1.53, 1.19, 24.85], [1.88, 6.09, 6.72], [2.3, 8.94, 6.71], [5.98, 5.01, 7.76], [2.08, 7.52, 7.5], [0.73, 7.23, 8.46], [3.42, 7.83, 8.47], [4.54, 5.44, 9.15], [5.12, 9.61, 9.16], [4.84, 7.52, 9.97], [3.22, 5.02, 10.0], [3.09, 6.38, 10.86], [1.07, 8.67, 10.86], [3.83, 8.67, 11.45], [5.84, 6.38, 11.45], [2.08, 7.52, 12.31], [5.98, 5.02, 12.31], [2.39, 9.59, 13.17], [1.77, 5.46, 13.17], [6.14, 7.96, 13.77], [3.53, 7.08, 13.77], [3.22, 5.02, 14.63], [4.84, 7.52, 14.63], [4.7, 8.89, 15.49], [4.98, 6.15, 15.49], [2.22, 6.15, 16.09], [1.94, 8.89, 16.09], [5.98, 5.02, 16.95], [2.08, 7.52, 16.95], [0.78, 7.08, 17.81], [3.38, 7.96, 17.81], [4.53, 5.46, 18.41], [5.15, 9.59, 18.41], [4.84, 7.52, 19.27], [3.22, 5.02, 19.27], [3.1, 6.37, 20.15], [1.1, 8.66, 20.11], [3.84, 8.67, 20.79], [5.85, 6.35, 20.73], [2.09, 7.53, 21.6], [0.51, 4.99, 21.59], [2.36, 9.63, 22.48], [1.79, 5.5, 22.48], [6.05, 8.11, 22.84], [3.42, 7.28, 23.28], [3.4, 5.07, 23.82], [4.96, 7.48, 23.87], [5.25, 8.73, 24.94], [5.23, 5.97, 24.25], [5.23, 0.77, 43.51], [1.9, 8.25, 43.5], [5.75, 9.03, 43.68], [1.91, 6.44, 43.69], [4.81, 8.4, 42.19], [2.33, 0.85, 42.18], [4.58, 6.53, 42.15], [3.05, 9.01, 42.16], [5.06, 0.87, 40.56], [2.08, 8.39, 40.55], [5.74, 8.95, 40.58], [1.92, 6.44, 40.58], [4.83, 8.38, 39.01], [2.31, 0.87, 39.0], [4.59, 6.51, 39.01], [3.07, 9.02, 39.01], [5.05, 0.86, 37.44], [2.09, 8.4, 37.44], [5.74, 8.94, 37.44], [1.91, 6.46, 37.44], [4.83, 8.38, 35.87], [2.3, 0.87, 35.87], [4.6, 6.5, 35.87], [3.07, 9.03, 35.87], [5.05, 0.86, 34.29], [2.09, 8.4, 34.29], [5.74, 8.94, 34.29], [1.91, 6.46, 34.29], [4.83, 8.38, 32.72], [2.3, 0.87, 32.72], [4.6, 6.5, 32.72], [3.07, 9.03, 32.72], [5.04, 0.87, 31.12], [2.08, 8.41, 31.15], [5.74, 8.96, 31.16], [1.91, 6.46, 31.18], [4.82, 8.38, 29.6], [2.31, 0.84, 29.56], [4.61, 6.5, 29.65], [3.05, 9.01, 29.59], [5.02, 0.9, 27.9], [2.04, 8.43, 27.96], [5.73, 9.02, 28.06], [1.89, 6.43, 28.06], [4.64, 8.46, 26.63], [2.37, 0.85, 26.42], [4.55, 6.7, 26.75], [2.96, 9.11, 26.49], [5.7, 5.79, 43.51], [1.43, 3.24, 43.5], [5.28, 4.01, 43.68], [1.45, 1.42, 43.69], [4.35, 3.39, 42.19], [2.79, 5.87, 42.18], [4.11, 1.52, 42.15], [2.59, 4.0, 42.16], [5.53, 5.88, 40.56], [1.61, 3.37, 40.55], [5.27, 3.94, 40.58], [1.45, 1.42, 40.58], [4.36, 3.37, 39.01], [2.77, 5.88, 39.0], [4.12, 1.5, 39.01], [2.6, 4.01, 39.01], [5.52, 5.87, 37.44], [1.62, 3.38, 37.44], [5.28, 3.93, 37.44], [1.44, 1.44, 37.44], [4.36, 3.37, 35.87], [2.77, 5.89, 35.87], [4.13, 1.49, 35.87], [2.6, 4.01, 35.87], [5.52, 5.87, 34.29], [1.62, 3.38, 34.29], [5.28, 3.93, 34.29], [1.44, 1.44, 34.29], [4.36, 3.37, 32.72], [2.77, 5.89, 32.72], [4.13, 1.49, 32.72], [2.6, 4.01, 32.72], [5.54, 5.87, 31.17], [1.62, 3.37, 31.17], [5.28, 3.92, 31.14], [1.45, 1.44, 31.13], [4.35, 3.36, 29.55], [2.79, 5.93, 29.63], [4.12, 1.51, 29.55], [2.6, 4.04, 29.56], [5.55, 5.89, 28.04], [1.5, 3.32, 28.18], [5.26, 3.95, 27.96], [1.45, 1.47, 27.98], [4.57, 3.31, 26.22], [3.02, 5.88, 26.74], [4.13, 1.5, 26.31], [3.1, 4.4, 25.74]], "relaxed_positions_A": [[4.17, 1.08, 6.72], [4.59, 3.93, 6.71], [3.69, 10.03, 7.76], [4.37, 2.51, 7.5], [3.02, 2.21, 8.46], [5.7, 2.81, 8.47], [1.32, 0.43, 9.15], [1.9, 4.59, 9.16], [1.61, 2.51, 9.97], [5.51, 0.0, 10.0], [5.38, 1.36, 10.86], [3.36, 3.65, 10.86], [0.61, 3.65, 11.45], [2.62, 1.36, 11.45], [4.37, 2.51, 12.31], [2.76, 0.0, 12.31], [4.68, 4.57, 13.17], [4.06, 0.44, 13.17], [2.92, 2.95, 13.77], [0.31, 2.07, 13.77], [5.51, 0.0, 14.63], [1.61, 2.51, 14.63], [1.47, 3.88, 15.49], [1.75, 1.14, 15.49], [4.51, 1.14, 16.09], [4.23, 3.88, 16.09], [2.76, 0.0, 16.95], [4.37, 2.51, 16.95], [3.06, 2.07, 17.81], [5.67, 2.95, 17.81], [1.3, 0.44, 18.41], [1.92, 4.57, 18.41], [1.61, 2.51, 19.27], [5.51, 0.0, 19.27], [5.35, 1.35, 20.15], [3.38, 3.63, 20.09], [0.69, 3.63, 20.72], [2.61, 1.36, 20.76], [4.31, 2.48, 21.59], [2.73, 0.01, 21.64], [4.67, 4.44, 22.3], [3.95, 0.5, 22.59], [2.67, 3.12, 23.25], [0.24, 2.02, 23.0], [0.01, 0.05, 23.88], [1.31, 2.66, 24.08], [0.39, 3.55, 25.04], [1.55, 1.21, 24.83], [1.88, 6.09, 6.72], [2.3, 8.94, 6.71], [5.98, 5.01, 7.76], [2.08, 7.52, 7.5], [0.73, 7.23, 8.46], [3.42, 7.83, 8.47], [4.54, 5.44, 9.15], [5.12, 9.61, 9.16], [4.84, 7.52, 9.97], [3.22, 5.02, 10.0], [3.09, 6.38, 10.86], [1.07, 8.67, 10.86], [3.83, 8.67, 11.45], [5.84, 6.38, 11.45], [2.08, 7.52, 12.31], [5.98, 5.02, 12.31], [2.39, 9.59, 13.17], [1.77, 5.46, 13.17], [6.14, 7.96, 13.77], [3.53, 7.08, 13.77], [3.22, 5.02, 14.63], [4.84, 7.52, 14.63], [4.7, 8.89, 15.49], [4.98, 6.15, 15.49], [2.22, 6.15, 16.09], [1.94, 8.89, 16.09], [5.98, 5.02, 16.95], [2.08, 7.52, 16.95], [0.78, 7.08, 17.81], [3.38, 7.96, 17.81], [4.53, 5.46, 18.41], [5.15, 9.59, 18.41], [4.84, 7.52, 19.27], [3.22, 5.02, 19.27], [3.1, 6.38, 20.14], [1.1, 8.65, 20.11], [3.85, 8.67, 20.79], [5.84, 6.36, 20.73], [2.09, 7.54, 21.61], [0.52, 5.0, 21.58], [2.36, 9.63, 22.48], [1.81, 5.51, 22.45], [6.05, 8.12, 22.84], [3.42, 7.28, 23.29], [3.43, 5.08, 23.8], [4.97, 7.48, 23.87], [5.24, 8.74, 24.94], [5.25, 5.97, 24.19], [5.2, 0.78, 43.48], [1.88, 8.26, 43.48], [5.73, 9.03, 43.66], [1.89, 6.44, 43.67], [4.79, 8.41, 42.16], [2.3, 0.86, 42.15], [4.56, 6.54, 42.13], [3.03, 9.02, 42.14], [5.03, 0.87, 40.53], [2.06, 8.39, 40.53], [5.71, 8.96, 40.56], [1.9, 6.44, 40.56], [4.81, 8.39, 38.98], [2.28, 0.87, 38.98], [4.56, 6.51, 38.98], [3.04, 9.03, 38.99], [5.03, 0.86, 37.41], [2.07, 8.4, 37.42], [5.72, 8.95, 37.42], [1.89, 6.46, 37.41], [4.81, 8.38, 35.84], [2.28, 0.88, 35.84], [4.57, 6.51, 35.84], [3.05, 9.03, 35.84], [5.03, 0.86, 34.27], [2.07, 8.4, 34.27], [5.72, 8.95, 34.27], [1.89, 6.46, 34.27], [4.81, 8.38, 32.7], [2.28, 0.88, 32.7], [4.57, 6.51, 32.7], [3.05, 9.03, 32.7], [5.03, 0.87, 31.1], [2.06, 8.41, 31.13], [5.72, 8.96, 31.14], [1.88, 6.46, 31.15], [4.79, 8.39, 29.58], [2.3, 0.85, 29.53], [4.58, 6.5, 29.62], [3.02, 9.02, 29.56], [5.01, 0.9, 27.87], [2.02, 8.43, 27.93], [5.7, 9.02, 28.04], [1.87, 6.43, 28.03], [4.6, 8.45, 26.61], [2.36, 0.85, 26.4], [4.53, 6.7, 26.68], [2.91, 9.11, 26.43], [5.67, 5.79, 43.48], [1.41, 3.24, 43.48], [5.26, 4.02, 43.66], [1.42, 1.42, 43.67], [4.32, 3.39, 42.16], [2.77, 5.87, 42.15], [4.09, 1.52, 42.13], [2.56, 4.0, 42.14], [5.5, 5.89, 40.53], [1.59, 3.38, 40.53], [5.24, 3.94, 40.56], [1.43, 1.43, 40.56], [4.34, 3.37, 38.98], [2.75, 5.89, 38.98], [4.1, 1.5, 38.98], [2.57, 4.01, 38.99], [5.5, 5.88, 37.41], [1.6, 3.39, 37.42], [5.25, 3.93, 37.42], [1.42, 1.45, 37.41], [4.34, 3.37, 35.84], [2.75, 5.89, 35.84], [4.1, 1.49, 35.84], [2.58, 4.02, 35.84], [5.5, 5.88, 34.27], [1.6, 3.39, 34.27], [5.25, 3.93, 34.27], [1.42, 1.45, 34.27], [4.34, 3.37, 32.7], [2.75, 5.89, 32.7], [4.1, 1.49, 32.7], [2.58, 4.02, 32.7], [5.51, 5.87, 31.15], [1.6, 3.37, 31.14], [5.26, 3.93, 31.11], [1.43, 1.44, 31.11], [4.33, 3.37, 29.52], [2.77, 5.93, 29.6], [4.1, 1.51, 29.52], [2.58, 4.04, 29.53], [5.52, 5.9, 28.0], [1.49, 3.34, 28.13], [5.23, 3.95, 27.93], [1.44, 1.48, 27.95], [4.56, 3.3, 26.2], [3.0, 5.87, 26.71], [4.13, 1.48, 26.27], [3.07, 4.38, 25.7]], "largest_force_eV_per_A": 0.077}, "run_times": ["structure search with the learned potential PET-MAD and D3 (192 atoms): 567 s on 16 vCPUs (AMD EPYC).", "r²SCAN+rVV10 potentials and edges of a bulk crystal in our DFT code, 2 runs (8 to 12 atoms): 5 to 7 s each on 16 vCPUs (AMD EPYC).", "HSE06 band edges of a bulk crystal in our DFT code, 2 runs (8 to 12 atoms): 7 to 29 s each on 16 vCPUs (AMD EPYC, Intel Xeon).", "r²SCAN+rVV10 relaxation of a slab in our DFT code, 5 runs (96 to 192 atoms): 46 to 670 s each on 16 vCPUs (AMD EPYC, Intel Xeon).", "r²SCAN+rVV10 single point of a slab in our DFT code, 5 runs (96 to 192 atoms): 20 to 172 s each on 16 vCPUs (AMD EPYC, Intel Xeon)."]}